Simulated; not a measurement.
{"reaction": "WH3Br2 + SiH4 → WH4Br + SiH3Br", "what": "Exchange of ligands in the gas: Br on W changes places with H on the Si of SiH4.", "about": "One reaction of two uncharged molecules in the gas. The first is a precursor for atomic layer or chemical vapour deposition, a fragment of one or the product of its earlier exchanges, and the other a co-reactant, etchant, by-product or radical that it may meet. Such reactions run where doses overlap, and are only analogues of those on a surface. The reaction was listed by rule, so the same pair may react faster in another way, and its molecules may never have been made. Each is taken as a monomer, though some, such as BH3 and many of Al's, dimerise. Formulas show which atoms are joined, and no multiple bonds.", "method": {"program": "PySCF 2.15.1, in Gaussian basis sets with density fitting. Elements beyond Kr have scalar-relativistic core potentials, and lighter ones no relativity.", "search": "The learned potential OrbMol-v2 searched each molecule's shapes, conformers and spins. It sought the path from random guesses with the bonds half made, and by drawing the free molecules together, and followed each saddle down on both sides. Isomers of one complex are taken to interconvert freely.", "structures": "The lowest few forms of each molecule and the lowest path's saddles were relaxed in ωB97X-D3(BJ), in def2-TZVP with def2-SVP on C and H. So were that path's intermediates, and the reactants' complex and the deepest one where the potential binds them by over 34 kJ/mol, in one whole spin. That functional also gave the harmonic vibrations (by finite differences), the dipoles, the Mayer bond orders and the Hirshfeld charges, whose free atoms are spherical, spin-restricted Hartree–Fock ones.", "energies": "Single points on those structures in def2-TZVPD, with no counterpoise correction. ωB97M-V is the main method, and each molecule has the spin that is lowest in it. Open shells are unrestricted, and so is a singlet saddle, pair's complex or molecule with a partly filled d shell, where ωB97X-D3(BJ) finds that lower. Those states were tested for stability only in that functional, from which the others start. The d⁰ molecules of Cr, Ru and Os were tested too, unless a doubt says otherwise, but are taken as open shells only where all four functionals prefer that by 8 kJ/mol or more, since exact exchange favours it. Other singlet molecules are restricted and untested. r²SCAN has no exact exchange, and usually puts barriers too low. Spin–orbit coupling is left out, but for the levels of free O, OH and halogen atoms, which are from separate first-order PBE0 runs in our DFT code.", "CCSD(T)": "On restricted Hartree–Fock orbitals with a frozen core, in def2-TZVPP, plus MP2's change on going to def2-QZVPP. It isn't extrapolated to a complete basis. Transition metals' outer s and p shells, and the d shells of Ga to Br and In to I, are correlated in these valence bases with no counterpoise correction, which overbinds their saddles and complexes (by up to 26 kJ/mol, or 39%, in a few tests in MP2).", "thermal_terms": "Ideal gases at 1 bar, of rigid rotors with unscaled harmonic vibrations, each in one conformer. The entropy of modes under about 100 cm⁻¹ is damped by Grimme's formula. All the methods share these terms.", "rates": "Transition-state theory from the free reactants over each saddle, with Eckart's tunnelling. That is in series with their meeting, as hard spheres 5 Å across, and with the products' parting, by detailed balance with such a meeting (or for a single product, with its falling apart at kT/h). They're forward rates, in the limit of high pressure, with any complex in a steady state. An error of 10 kJ/mol changes one eightfold at 300 °C. The shared entropies' error can be tenfold too, and isn't in the spread."}, "known_errors": ["Against measurements on small molecules, ωB97M-V missed three of our five marks. Its reaction enthalpies are off by 7 kJ/mol on average (8%) in 27 cases with no transition metal, which passed, and by 20 (24%) in 14 with one, which missed. Its 16 rates of abstraction are off threefold on average, which passed. Its 12 other rates are off twentyfold, and their changes between like cases by 106%, which missed. The worst are its only two of transition metals: Ti(NMe2)4 with NH3 is ten million times too slow, for no known reason, and Fe(CO)4 with H2, which changes spin, 20,000 times too fast. Its 20 activation energies are off by 7 kJ/mol (42%), which missed. In that order CCSD(T), which lacks that Ti case, is off by 6%, 16%, elevenfold, eightfold and 21%. Four more cases have no calculated rate. Nearly all the rates are of silanes and germanes, and none is of Mo, W, Ru, Rh or Ir, nor of an exchange between centres, a silylation, an addition to an oxo or a transfer of O.", "In 47 random cases with a rate, most of them small, a separate search from other random starts gave one over ten times higher in 1 (2%), by 300,000 times, and over ten times lower in 2.", "DFT refines only the potential's lowest saddle for a stage, unless that fails. "], "molecules": {"WH3Br2": {"spin": "doublet", "reacting_bonds": ["W–Br 2.37 Å, order 1.20"], "charges_e": ["W +0.35"], "dipole_D": 0.26, "symmetry_number": 2}, "SiH4": {"spin": "singlet", "reacting_bonds": ["Si–H 1.48 Å, order 0.96"], "charges_e": ["Si +0.29"], "dipole_D": 0.0, "symmetry_number": 12}, "WH4Br": {"spin": "doublet", "reacting_bonds": ["W–H 1.68 Å, order 0.95"], "charges_e": ["W +0.39"], "dipole_D": 0.77, "symmetry_number": 1}, "SiH3Br": {"spin": "singlet", "reacting_bonds": ["Si–Br 2.21 Å, order 1.13"], "charges_e": ["Si +0.31"], "dipole_D": 1.37, "symmetry_number": 3}}, "reaction_enthalpy_at_298_K_kJ_mol": {"ωB97M-V": 70.8, "PW6B95-D3(BJ)": 79.3, "PBE0-D3(BJ)": 74.9, "r²SCAN-D4": 77.6, "CCSD(T)": 81.0, "range": "10.2 kJ/mol, 13% of their mean size", "signs": "agree"}, "of_which_zero_point_kJ_mol": -0.2, "reaction_entropy_at_298_K_J_mol_K": 19.7, "ωB97M-V_reaction_free_energy_at_1_bar_kJ_mol": {"100 °C": 63.2, "200 °C": 60.7, "300 °C": 58.1, "400 °C": 55.4}, "paths": [{"whole_spin": "doublet", "tries": 192, "path": "The lowest that one search found. A lower one may exist.", "another_search": "Those tries were in two searches, and the other's path is 0.8 powers of ten slower at 300 °C in ωB97M-V.", "stages": [{"saddle_between": "the reactants' complex and the products' complex, by descents in DFT", "imaginary_mode_cm-1": "456i", "enthalpy_over_the_free_reactants_at_298_K_kJ_mol": {"ωB97M-V": 63.6, "PW6B95-D3(BJ)": 49.1, "PBE0-D3(BJ)": 43.9, "r²SCAN-D4": 48.1, "CCSD(T)": 58.6, "range": "19.7 kJ/mol, 37% of their mean size", "signs": "agree"}, "of_which_zero_point_kJ_mol": 4.8, "entropy_at_298_K_J_mol_K": -154.1, "parting": ["W–Br 2.60 Å, order 0.64", "Si–H 2.09 Å, order 0.15"], "forming": ["W–H 1.69 Å, order 0.78", "Si–Br 2.61 Å, order 0.48"], "other_bonds_between_the_two": ["W–Si 2.60 Å, order 0.60", "H–Si 2.09 Å, order 0.16"], "charge_on_the_first_reactants_atoms_e": 0.0, "spin_on_them": 0.78, "structure_Å": "W 0.00 0.00 0.00; Br -0.47 0.14 2.34; Br -2.52 0.27 -0.58; H 1.28 -1.08 -0.23; H -0.34 -1.36 -0.95; H 1.49 0.74 -0.30; Si -0.75 0.00 -2.49; H -0.04 1.33 -1.04; H -1.48 -1.16 -3.04; H -1.21 1.25 -3.12; H 0.71 -0.18 -2.79"}], "lowest_complexes_found": [{"what": "the products' complex", "enthalpy_over_the_free_reactants_at_298_K_kJ_mol": {"ωB97M-V": -13.2, "PW6B95-D3(BJ)": -23.3, "PBE0-D3(BJ)": -30.0, "r²SCAN-D4": -20.6, "range": "16.8 kJ/mol, 77% of their mean size", "signs": "agree"}, "entropy_at_298_K_J_mol_K": -156.0, "parting": ["W–Br 2.81 Å, order 0.32", "Si–H 2.26 Å, order 0.11"], "forming": ["W–H 1.70 Å, order 0.85", "Si–Br 2.29 Å, order 0.96"], "other_bonds_between_the_two": ["W–Si 2.48 Å, order 0.64", "W–H 1.85 Å, order 0.40"], "charge_on_the_first_reactants_atoms_e": -0.11, "spin_on_them": 0.89}]}], "rates": {"°C": [100, 200, 300, 400], "log10_rate_constant_cm3_per_molecule_and_s": {"ωB97M-V": [-23.4, -21.3, -20.0, -19.0], "PW6B95-D3(BJ)": [-21.4, -19.7, -18.6, -17.8], "PBE0-D3(BJ)": [-20.6, -19.2, -18.2, -17.4], "r²SCAN-D4": [-21.2, -19.6, -18.6, -17.8], "CCSD(T)": [-22.7, -20.8, -19.5, -18.6], "range": [2.8, 2.1, 1.8, 1.6]}, "ωB97M-V_log10_chance_per_collision": [-14.0, -12.0, -10.7, -9.7], "ωB97M-V_limited_at_300_°C_by": "a saddle", "ωB97M-V_tunnelling_factor_at_the_highest_saddle": [1.0, 1.0, 1.0, 1.0]}, "doubts": ["An open 5d shell has strong spin–orbit coupling, which is left out, and can move these energies by tens of kJ/mol."], "run_times": ["search over shapes, conformers and spins, with the learned potential OrbMol-v2, 4 runs (5 to 6 atoms): 13 to 19 s each on 4 vCPUs (AMD EPYC, Intel Xeon).", "ωB97X-D3(BJ) relaxations and vibrations, and single points in four functionals, in PySCF, 4 runs (6 atoms): 259 to 590 s each on 16 vCPUs (AMD EPYC).", "search for forms with the ligands in other places, with the learned potential OrbMol-v2, 2 runs (6 atoms): 25 to 27 s each on 4 vCPUs (AMD EPYC, Intel Xeon).", "ωB97X-D3(BJ) relaxations and vibrations, and single points in four functionals, in PySCF, 2 runs (5 atoms): 24 to 60 s each on 4 vCPUs (AMD EPYC).", "search for a reaction's path, with the learned potential OrbMol-v2, 2 runs (11 atoms): 214 to 477 s each on 16 vCPUs (AMD EPYC).", "ωB97X-D3(BJ) saddle search and vibrations, and single points in four functionals, in PySCF, 2 runs (11 atoms): 1,814 to 3,207 s each on 8 vCPUs (AMD EPYC, Intel Xeon).", "ωB97X-D3(BJ) relaxation of a complex, its vibrations, and single points in four functionals, in PySCF, 2 runs (11 atoms): 1,198 to 1,381 s each on 8 vCPUs (AMD EPYC).", "CCSD(T) in a triple-zeta basis, and MP2 in that and a quadruple-zeta one, in PySCF, 2 runs (11 atoms): 7,579 to 8,654 s each on 32 vCPUs (AMD EPYC, Intel Xeon).", "CCSD(T) in a triple-zeta basis, and MP2 in that and a quadruple-zeta one, in PySCF (6 atoms): 1,275 s on 16 vCPUs (AMD EPYC).", "CCSD(T) in a triple-zeta basis, and MP2 in that and a quadruple-zeta one, in PySCF, 2 runs (5 atoms): 31 to 38 s each on 4 vCPUs (AMD EPYC).", "CCSD(T) in a triple-zeta basis, and MP2 in that and a quadruple-zeta one, in PySCF (6 atoms): 270 s on 8 vCPUs (AMD EPYC)."]}